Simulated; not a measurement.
{"material": "P6₃/mmc Zr(0001) on P2₁/c La₂Si₂O₇(011)", "family": "metals on semiconductors and insulators", "design": {"substrate": "La2Si2O7", "film": "Zr", "fit": 1}, "method": "One abrupt interface between two stoichiometric slabs in vacuum, at 0 K, with the film strained to the substrate. Indices are on the axes of each space group's standard setting. Each crystal was relaxed beforehand in r²SCAN+rVV10 in VASP. The learned potential PET-MAD ranked its faces and endings, and with D3 chose the arrangement, and but for magnetic metals and some other magnets set the film's thinning and inner displacements and each slab's far face, which DFT holds as they are. r²SCAN+rVV10 in our DFT code (PAW, 480 eV, dipole correction) relaxed up to 6 Å on each side of the interface, and the same atoms of each slab alone, for up to three pairs of endings. The values are those of the pair with the highest work of separation less the cost of its two cuts, which is the potential's less what the bare slabs gain in DFT. Band edges are those of the unstrained bulk crystals in HSE06, plus any spin–orbit shift from r²SCAN in VASP, lined up by the atoms' potentials in each slab's middle, and followed to the interface along any field there.", "check_against_measurements": {"summary": "The barriers were compared with published measurements on 249 pairs, whatever face was measured and with a pair's two barriers related by its measured gap, and were 0.45 eV off for electrons and 0.53 for holes (root mean square), with the largest misses on wide gaps. Their differences between two substrates under one metal beat predicting none, though for electrons only narrowly without the gaps of over 5 eV, but those between two metals on one substrate didn't: they were 0.44 eV off against 0.38, though 70% of those measured at 0.2 eV or more had the right sign. The works were compared with those of 62 pairs, mostly from liquid drops on ceramics or glass and then raised by 28% (the median by which the solid metals' calculated surface energies exceed their liquids' measured surface tensions), and were 0.76 J/m² too high on average, most of all on nitrides, SiC and diamond, and their differences were worse than predicting none (1.04 against 0.54 J/m²). The dipole is unchecked. Where two metals' barriers were calculated to differ by 0.65 eV or more, the measured difference was typically a third of that, so a ranking of metals is the calculation's, and may not hold in real contacts. The 25 electron barriers that were calculated at 0.6 eV or less, with 1.5 eV or more for holes, were 0.5 eV too low on average. About a fifth of the library was added after this comparison: most of its magnets, ordered alloys and semimetals, every crystal of over 24 atoms, and those with Pr, Nd or a noble gas. Eleven electron barriers with those metals, seven of them Cr's, were then 0.77 eV off, or 0.43 without Cr on BN, which was 2.2 eV too low. Three more were stopped unfinished.", "properties": {"electron barrier": {"bar": "missed, with an error in a change of substrate of 0.63 eV, against a bar of 0.40 and 1.31 for predicting no change", "least_change_taken_as_resolved": "0.65 eV"}, "hole barrier": {"bar": "missed, with an error in a change of substrate of 0.80 eV, against a bar of 0.40 and 1.71 for predicting no change", "least_change_taken_as_resolved": "0.8 eV"}}, "failed": {"a barrier's change between two metals on one substrate": "an error of 0.44 eV, against a bar of 0.40 and 0.38 for predicting no change", "work of separation": "an error in a change of 1.04 J/m², against a bar of 0.45 and 0.54 for predicting no change"}}, "known_limit": "Against measurements of liquid metals on crystals with a gap, this method's works of separation did worse than predicting no change. They are those of ideal, clean faces, and can be many times the measured ones, above all on diamond, SiC and nitrides.", "warnings": ["Only those faces of La₂Si₂O₇ that have small cells were tried, so it may have one of lower energy.", "Nothing tests how far the two crystals would react in time, or whether this interface could be grown. Other faces, endings or oxygen contents can give very different values."], "caution": "Some of these results are doubtful; see the notes after them.", "substrate": {"formula": "La2Si2O7", "space_group": "P2_1/c", "lattice_lengths_A": [5.424, 8.746, 14.177], "face": "(011)", "cells_in_the_ending": 1, "outer_planes_before_relaxing": "La, La at 0.4 Å, O₂ at 0.9 Å, O₃ at 1.4 Å (the cut goes through a plane of La₂O, and leaves it partly filled, with La)", "on_the_relaxed_bare_face": "each element's outermost atom lies at a depth of 0.0 Å for La, 0.2 Å for O and 1.2 Å for Si", "hse06_gap_eV": 6.95, "r2scan_rvv10_gap_without_spin_orbit_coupling_eV": 5.57, "spin_orbit_coupling_included": true, "bare_ionisation_energy_eV": 5.21, "bare_electron_affinity_eV": -1.74}, "film": {"formula": "Zr", "space_group": "P6_3/mmc", "lattice_lengths_A": [3.236, 3.236, 5.14], "face": "(0001)", "cells_in_the_ending": 1, "outer_planes_before_relaxing": "Zr, Zr at 2.6 Å", "note": "The lattice lengths are the unstrained crystal's, and the bare levels the strained film's.", "bare_work_function_eV": 4.44}, "fit": "10 cells of Zr(0001) on 1 of La₂Si₂O₇(011), with [1-100] along [100], in 85.6 Å² and 182 atoms; the film is strained by −2.4% and −3.3% in the plane and +1.9% along its normal", "values": {"electron_barrier_eV": 2.51, "hole_barrier_eV": 4.44, "work_of_separation_J_per_m2": 1.41, "shortest_distance_across_A": 2.13, "interface_dipole_eV": 3.67}, "standard_errors": {"electron_barrier_eV": 0.07, "hole_barrier_eV": 0.07, "interface_dipole_eV": 0.07}, "definitions": {"electron_barrier_eV": "The substrate's conduction edge less the Fermi level.", "hole_barrier_eV": "The Fermi level less the substrate's valence edge.", "work_of_separation_J_per_m2": "The energy to part the interface into two relaxed slabs, with the film still strained.", "shortest_distance_across_A": "The shortest distance between an atom of the substrate and one of the film.", "interface_dipole_eV": "How far joining raises the film's levels against the substrate's, from where a common vacuum level puts them.", "standard_errors": "Rough allowances for tied endings, a field in a slab, charge in r²SCAN's bands or a semimetal's gap on the k-mesh. They aren't statistical, and leave out the method's own error."}, "search": ["the learned potential PET-MAD, with D3's dispersion, relaxed 32 placings, and has a work of separation of 1.39 J/m² for this one", "La₂Si₂O₇ ends, before relaxing and in one cell of its face, in La, La at 0.4 Å, O₂ at 0.9 Å, O₃ at 1.4 Å (the cut goes through a plane of La₂O, and leaves it partly filled, with La)", "Zr ends, before relaxing and in one cell of its face, in Zr, Zr at 2.6 Å"], "other_endings": [], "bonding": "shortest distance across 2.13 Å (Zr–O, the film's atom first); contacts within 1.17 times their covalent radii and 0.7 Å of both atoms' shortest: Zr–O 5.8 per nm² at 2.13–2.59 Å, Zr–La 3.5 per nm² at 2.96–3.48 Å", "structure": {"cell_A": [[5.424, 0.0, 0.0], [-0.094, 15.782, 0.0], [0.0, 0.0, 48.0]], "symbols": "La La O O O O O La O Si O O Si O Si Si O O O La O O O O La O O O Si Si O Si O O Si O La O O O O O La La La La O O O O O La O Si O O Si O Si Si O O O La O O O O La O O O Si Si O Si O O Si O La O O O O O La La La La O O O O O La O Si O O Si O Si Si O O O La O O O O La O O O Si Si O Si O O Si O La O O O O O La La Zr Zr Zr Zr Zr Zr Zr Zr Zr Zr Zr Zr Zr Zr Zr Zr Zr Zr Zr Zr Zr Zr Zr Zr Zr Zr Zr Zr Zr Zr Zr Zr Zr Zr Zr Zr Zr Zr Zr Zr Zr Zr Zr Zr Zr Zr Zr Zr Zr Zr", "substrate_atoms": 132, "positions_from_the_learned_potential_A": [[4.16, 8.81, 7.15], [4.36, 2.79, 7.35], [2.6, 10.46, 7.36], [-0.06, 10.71, 7.72], [1.25, 2.45, 7.58], [4.0, 0.8, 7.97], [0.51, 7.66, 7.81], [3.93, 12.67, 8.36], [2.92, 4.25, 8.55], [1.4, 10.67, 8.46], [3.04, 7.55, 8.67], [0.16, 4.46, 8.62], [1.49, 3.54, 8.76], [5.3, 14.54, 9.03], [1.48, 7.85, 9.1], [4.06, 15.57, 9.21], [1.75, 12.05, 9.19], [2.79, 14.56, 9.35], [1.4, 9.43, 9.53], [4.2, 5.78, 10.0], [1.45, 2.93, 10.3], [1.0, 6.94, 10.33], [4.53, 12.32, 10.44], [4.27, 0.71, 10.56], [1.28, 13.65, 10.94], [3.96, 10.02, 11.52], [2.75, 4.85, 11.68], [3.74, 7.36, 11.77], [1.52, 3.78, 11.69], [4.14, 11.61, 11.83], [0.16, 4.64, 11.96], [4.21, 0.27, 12.11], [-0.08, 15.01, 12.46], [2.79, 12.22, 12.5], [3.97, 8.76, 12.51], [2.75, 15.26, 12.54], [1.4, 6.82, 12.66], [-0.04, 11.92, 12.83], [1.87, 2.88, 12.98], [4.5, 1.54, 13.07], [5.34, 8.67, 13.4], [2.75, 8.84, 13.61], [4.08, 3.81, 13.8], [1.36, 0.88, 13.96], [4.07, 13.66, 14.24], [1.35, 10.73, 14.39], [2.68, 5.7, 14.59], [0.09, 5.87, 14.79], [0.93, 13.0, 15.13], [3.55, 11.66, 15.22], [0.04, 2.62, 15.37], [4.02, 7.72, 15.53], [2.58, 15.06, 15.66], [1.45, 5.78, 15.69], [2.63, 2.32, 15.7], [-0.01, 15.32, 15.73], [1.21, 14.27, 16.08], [5.3, 9.88, 16.19], [1.28, 2.92, 16.38], [3.94, 10.74, 16.48], [1.74, 7.15, 16.49], [2.71, 9.69, 16.59], [1.45, 4.51, 16.69], [4.11, 0.99, 17.17], [1.22, 13.83, 17.65], [0.89, 2.11, 17.72], [4.54, 7.59, 17.76], [4.11, 11.64, 17.83], [1.32, 8.71, 18.3], [3.98, 5.18, 18.79], [2.71, 0.0, 18.88], [3.69, 2.54, 18.99], [1.39, 14.73, 18.99], [4.15, 6.77, 19.09], [0.03, 15.59, 19.29], [4.12, 11.21, 19.39], [5.34, 10.16, 19.74], [2.79, 7.38, 19.78], [3.97, 3.91, 19.79], [2.75, 10.42, 19.82], [1.4, 1.97, 19.94], [5.38, 7.08, 20.11], [1.78, 13.81, 20.26], [4.4, 12.47, 20.35], [5.34, 3.82, 20.68], [2.75, 3.99, 20.89], [3.98, 14.75, 21.08], [1.26, 11.81, 21.24], [4.07, 8.82, 21.52], [1.35, 5.88, 21.67], [2.68, 0.85, 21.87], [0.09, 1.02, 22.07], [0.93, 8.15, 22.41], [3.55, 6.81, 22.5], [-0.05, 13.55, 22.65], [4.02, 2.88, 22.81], [2.58, 10.21, 22.94], [1.45, 0.95, 22.94], [2.5, 13.25, 23.0], [0.02, 10.44, 23.03], [1.23, 9.39, 23.4], [5.27, 5.07, 23.52], [1.17, 13.89, 23.68], [3.91, 5.93, 23.78], [1.67, 2.39, 23.62], [2.7, 4.85, 23.78], [1.38, 15.5, 23.96], [4.07, 11.86, 24.43], [1.19, 8.92, 24.98], [0.7, 13.25, 25.06], [4.42, 2.83, 25.25], [3.98, 6.82, 25.14], [1.2, 3.96, 25.39], [4.37, 0.41, 26.15], [2.55, 10.9, 26.05], [3.41, 13.61, 25.93], [1.25, 9.97, 26.25], [3.81, 1.95, 26.44], [-0.0, 10.97, 26.29], [3.92, 6.18, 26.65], [5.25, 5.31, 26.85], [2.21, 2.04, 26.5], [3.97, 14.75, 26.87], [2.56, 5.34, 26.8], [1.51, 12.75, 27.15], [4.4, 2.21, 27.96], [1.31, 9.26, 27.75], [3.92, 7.36, 27.81], [5.28, 14.42, 27.77], [2.8, 14.96, 28.0], [1.18, 6.88, 27.95], [1.05, 0.74, 28.05], [1.04, 10.03, 40.85], [1.93, 8.47, 38.39], [1.04, 10.04, 35.75], [2.07, 8.64, 33.04], [1.11, 9.88, 29.84], [1.02, 13.19, 40.85], [1.91, 11.63, 38.39], [1.02, 13.19, 35.75], [1.85, 11.58, 33.15], [0.95, 13.12, 30.7], [3.75, 11.61, 40.85], [4.64, 10.05, 38.39], [3.74, 11.62, 35.75], [4.78, 9.93, 32.81], [3.6, 11.56, 30.61], [1.1, 0.57, 40.85], [1.89, 14.78, 38.39], [1.1, 0.57, 35.75], [1.9, 14.67, 33.17], [1.11, 0.64, 31.02], [3.73, 14.77, 40.85], [4.62, 13.2, 38.39], [3.72, 14.77, 35.75], [4.58, 13.23, 33.03], [3.54, 14.8, 30.03], [1.08, 3.72, 40.85], [1.97, 2.16, 38.39], [1.08, 3.72, 35.75], [2.02, 2.24, 33.23], [1.22, 3.76, 30.67], [3.8, 2.14, 40.85], [4.69, 0.58, 38.39], [3.8, 2.15, 35.75], [4.54, 0.55, 33.06], [3.93, 2.19, 30.03], [1.06, 6.88, 40.85], [1.95, 5.31, 38.39], [1.06, 6.88, 35.75], [1.96, 5.29, 33.25], [1.11, 6.98, 30.98], [3.78, 5.3, 40.85], [4.67, 3.74, 38.39], [3.78, 5.3, 35.75], [4.71, 3.68, 32.99], [3.76, 5.34, 30.63], [3.76, 8.46, 40.85], [4.65, 6.89, 38.39], [3.76, 8.46, 35.75], [4.56, 6.9, 33.13], [3.86, 8.25, 29.85]], "relaxed_positions_A": [[4.16, 8.81, 7.15], [4.36, 2.79, 7.35], [2.6, 10.46, 7.36], [-0.06, 10.71, 7.72], [1.25, 2.45, 7.58], [4.0, 0.8, 7.97], [0.51, 7.66, 7.81], [3.93, 12.67, 8.36], [2.92, 4.25, 8.55], [1.4, 10.67, 8.46], [3.04, 7.55, 8.67], [0.16, 4.46, 8.62], [1.49, 3.54, 8.76], [5.3, 14.54, 9.03], [1.48, 7.85, 9.1], [4.06, 15.57, 9.21], [1.75, 12.05, 9.19], [2.79, 14.56, 9.35], [1.4, 9.43, 9.53], [4.2, 5.78, 10.0], [1.45, 2.93, 10.3], [1.0, 6.94, 10.33], [4.53, 12.32, 10.44], [4.27, 0.71, 10.56], [1.28, 13.65, 10.94], [3.96, 10.02, 11.52], [2.75, 4.85, 11.68], [3.74, 7.36, 11.77], [1.52, 3.78, 11.69], [4.14, 11.61, 11.83], [0.16, 4.64, 11.96], [4.21, 0.27, 12.11], [-0.08, 15.01, 12.46], [2.79, 12.22, 12.5], [3.97, 8.76, 12.51], [2.75, 15.26, 12.54], [1.4, 6.82, 12.66], [-0.04, 11.92, 12.83], [1.87, 2.88, 12.98], [4.5, 1.54, 13.07], [5.34, 8.67, 13.4], [2.75, 8.84, 13.61], [4.08, 3.81, 13.8], [1.36, 0.88, 13.96], [4.07, 13.66, 14.24], [1.35, 10.73, 14.39], [2.68, 5.7, 14.59], [0.09, 5.87, 14.79], [0.93, 13.0, 15.13], [3.55, 11.66, 15.22], [0.04, 2.62, 15.37], [4.02, 7.72, 15.53], [2.58, 15.06, 15.66], [1.45, 5.78, 15.69], [2.63, 2.32, 15.7], [-0.01, 15.32, 15.73], [1.21, 14.27, 16.08], [5.3, 9.88, 16.19], [1.28, 2.92, 16.38], [3.94, 10.74, 16.48], [1.74, 7.15, 16.49], [2.71, 9.69, 16.59], [1.45, 4.51, 16.69], [4.11, 0.99, 17.17], [1.22, 13.83, 17.65], [0.89, 2.11, 17.72], [4.54, 7.59, 17.76], [4.11, 11.64, 17.83], [1.32, 8.71, 18.3], [3.98, 5.18, 18.79], [2.71, 0.0, 18.88], [3.69, 2.54, 18.99], [1.39, 14.73, 18.99], [4.15, 6.77, 19.09], [0.03, 15.59, 19.29], [4.12, 11.21, 19.39], [5.34, 10.16, 19.74], [2.79, 7.38, 19.78], [3.97, 3.91, 19.79], [2.75, 10.42, 19.82], [1.4, 1.97, 19.94], [5.38, 7.08, 20.11], [1.78, 13.81, 20.26], [4.4, 12.47, 20.35], [5.34, 3.82, 20.68], [2.75, 3.99, 20.89], [3.98, 14.75, 21.08], [1.26, 11.81, 21.24], [4.07, 8.82, 21.52], [1.35, 5.88, 21.67], [2.68, 0.85, 21.87], [0.09, 1.02, 22.07], [0.93, 8.15, 22.41], [3.55, 6.81, 22.5], [-0.05, 13.55, 22.65], [4.02, 2.88, 22.81], [2.58, 10.21, 22.94], [1.45, 0.96, 22.94], [2.49, 13.25, 23.02], [0.01, 10.44, 23.03], [1.23, 9.39, 23.4], [5.28, 5.07, 23.52], [1.16, 13.9, 23.68], [3.91, 5.93, 23.78], [1.68, 2.4, 23.62], [2.71, 4.84, 23.78], [1.38, 15.5, 23.97], [4.04, 11.85, 24.45], [1.2, 8.91, 24.98], [0.67, 13.27, 25.07], [4.45, 2.77, 25.25], [3.97, 6.83, 25.14], [1.22, 3.95, 25.39], [4.35, 0.36, 26.23], [2.53, 10.9, 26.08], [3.42, 13.56, 26.01], [1.24, 9.95, 26.26], [3.82, 1.93, 26.46], [-0.03, 10.94, 26.28], [3.93, 6.18, 26.65], [5.27, 5.31, 26.83], [2.21, 2.03, 26.52], [3.91, 14.72, 26.96], [2.58, 5.32, 26.81], [1.41, 12.73, 27.13], [4.41, 2.24, 27.97], [1.3, 9.25, 27.77], [3.92, 7.36, 27.82], [5.16, 14.42, 27.97], [2.69, 14.94, 28.04], [1.2, 6.87, 27.94], [1.02, 0.77, 28.05], [1.07, 10.07, 40.84], [1.96, 8.51, 38.38], [1.07, 10.08, 35.74], [2.13, 8.71, 32.94], [1.16, 9.91, 29.88], [1.06, 13.23, 40.84], [1.94, 11.66, 38.38], [1.05, 13.23, 35.74], [1.86, 11.62, 33.01], [0.98, 13.17, 30.56], [3.78, 11.65, 40.84], [4.67, 10.09, 38.38], [3.77, 11.65, 35.74], [4.84, 9.95, 32.8], [3.72, 11.6, 30.58], [1.13, 0.6, 40.84], [1.93, 14.82, 38.38], [1.13, 0.61, 35.74], [1.98, 14.66, 33.06], [1.11, 0.68, 31.01], [3.76, 14.81, 40.84], [4.65, 13.24, 38.38], [3.75, 14.81, 35.74], [4.66, 13.31, 32.95], [3.63, 14.8, 30.02], [1.11, 3.76, 40.84], [2.0, 2.2, 38.38], [1.11, 3.76, 35.74], [2.09, 2.29, 33.18], [1.28, 3.79, 30.62], [3.83, 2.18, 40.84], [4.72, 0.62, 38.38], [3.83, 2.18, 35.74], [4.56, 0.61, 33.04], [3.93, 2.24, 30.05], [1.09, 6.92, 40.84], [1.98, 5.35, 38.38], [1.09, 6.92, 35.74], [2.01, 5.32, 33.23], [1.1, 6.96, 30.96], [3.81, 5.34, 40.84], [4.7, 3.77, 38.38], [3.81, 5.34, 35.74], [4.77, 3.72, 32.88], [3.77, 5.46, 30.58], [3.8, 8.49, 40.84], [4.68, 6.93, 38.38], [3.79, 8.5, 35.74], [4.54, 6.96, 33.1], [3.88, 8.34, 29.81]], "largest_force_eV_per_A": 0.027}, "notes_on_the_results": {"warnings": ["The slab of La₂Si₂O₇ carries a field, by which its levels are put 0.49 eV lower at the interface than in its middle. The values are less sure for that.", "Alone, the slab of La₂Si₂O₇ has states deep in its gap, as a face that isn't fully reconstructed does. Its bare levels, the dipole and the work may therefore be far from a real surface's, and so may the line-up where the crystals hardly bond."]}, "run_times": ["structure search with the learned potential PET-MAD and D3 (182 atoms): 443 s on 16 vCPUs (Intel Xeon).", "r²SCAN+rVV10 potentials and edges of a bulk crystal in our DFT code (44 atoms): 11 s on 16 vCPUs (AMD EPYC).", "HSE06 band edges of a bulk crystal in our DFT code (44 atoms): 19 s on 60 vCPUs (AMD EPYC).", "r²SCAN+rVV10 relaxation of a slab in our DFT code (182 atoms): 8,076 s on 16 vCPUs (Intel Xeon).", "r²SCAN+rVV10 relaxation of a slab in our DFT code (182 atoms): 11,969 s on 16 vCPUs (Intel Xeon).", "r²SCAN+rVV10 single point of a slab in our DFT code (182 atoms): 12,462 s on 16 vCPUs (Intel Xeon).", "r²SCAN+rVV10 relaxation of a slab in our DFT code, 2 runs (50 to 132 atoms): 248 s each on 16 vCPUs (AMD EPYC, Intel Xeon).", "r²SCAN+rVV10 single point of a slab in our DFT code, 2 runs (50 to 132 atoms): 108 to 127 s each on 16 vCPUs (AMD EPYC, Intel Xeon)."]}